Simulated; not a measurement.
{"material": "Pm-3m Ca₃SnO(110) on R-3m KErS₂(10-14)", "family": "junctions of semiconductors and insulators", "design": {"substrate": "KErS2", "film": "Ca3SnO", "fit": 1}, "method": "One abrupt interface between two stoichiometric slabs in vacuum, at 0 K, with the film strained to the substrate. Indices are on the axes of each space group's standard setting. Each crystal was relaxed beforehand in r²SCAN+rVV10 in VASP. The learned potential PET-MAD ranked its faces and endings, and with D3 chose the arrangement, and but for magnetic metals and some other magnets set the film's thinning and inner displacements and each slab's far face, which DFT holds as they are. r²SCAN+rVV10 in our DFT code (PAW, 480 eV, dipole correction) relaxed up to 6 Å on each side of the interface, and the same atoms of each slab alone, for up to three pairs of endings. The values are those of the pair with the highest work of separation less the cost of its two cuts, which is the potential's less what the bare slabs gain in DFT. Band edges are those of the unstrained bulk crystals in HSE06, plus any spin–orbit shift from r²SCAN in VASP, lined up by the atoms' potentials in each slab's middle, and followed to the interface along any field there.", "check_against_measurements": {"summary": "The valence offsets were compared with published measurements on 103 pairs, whatever face was measured, and the conduction offsets on 40, many of them derived from measured gaps. They were 0.91 and 0.93 eV off (root mean square). Half of the valence offsets were within 0.38 eV, but 19 missed by over 1 eV, and the worst by 3.9 eV. Sorted afterwards, those with a face that is said to be made neutral by a partly filled plane, or with a warning of a field, did no better than predicting no change, and those with a gap of over 6 eV were about 1.2 eV off. The work and the dipole are unchecked. About a fifth of the library was added after this comparison: most of its magnets, ordered alloys and semimetals, every crystal of over 24 atoms, and those with Pr, Nd or a noble gas.", "properties": {"valence offset": {"bar": "missed, with a mean error in a change of 0.92 eV, against a bar of 0.35 and 1.76 for predicting no change", "least_change_taken_as_resolved": "0.95 eV"}, "conduction offset": {"bar": "missed, with a mean error in a change of 0.70 eV, against a bar of 0.35 and 1.42 for predicting no change", "least_change_taken_as_resolved": "0.95 eV"}}}, "known_limit": "Where our DFT code holds a lanthanide's 4f shell in the core, it uses pslibrary's PAW files with an added f projector. That projector was set by agreement with VASP, so a repeat in VASP isn't wholly independent.", "warnings": ["The 4f electrons of Er are held in the core, as for a trivalent atom, by pslibrary's PAW files with an added f projector that was set by agreement with VASP.", "Nothing tests how far the two crystals would react in time, or whether this interface could be grown. Other faces, endings or oxygen contents can give very different values."], "caution": "Some of these results are doubtful; see the notes after them.", "substrate": {"formula": "KErS2", "space_group": "R-3m", "lattice_lengths_A": [3.98, 3.98, 21.797], "face": "(10-14)", "cells_in_the_ending": 1, "outer_planes_before_relaxing": "KErS, S at 0.4 Å, KErS at 3.0 Å", "on_the_relaxed_bare_face": "each element's outermost atom lies at a depth of 0.0 Å for K, 0.0 Å for S and 0.4 Å for Er", "hse06_gap_eV": 3.2, "r2scan_rvv10_gap_without_spin_orbit_coupling_eV": 2.67, "spin_orbit_coupling_included": true, "bare_ionisation_energy_eV": 5.35, "bare_electron_affinity_eV": 2.15}, "film": {"formula": "Ca3SnO", "space_group": "Pm-3m", "lattice_lengths_A": [4.809, 4.809, 4.809], "face": "(110)", "cells_in_the_ending": 1, "outer_planes_before_relaxing": "Ca, CaSnO at 1.7 Å (the cut goes through a plane of Ca₂, and leaves it partly filled, with Ca)", "on_the_relaxed_bare_face": "each element's outermost atom lies at a depth of 0.0 Å for Ca, 1.3 Å for O and 1.4 Å for Sn", "note": "The lattice lengths are the unstrained crystal's, and the bare levels the strained film's.", "hse06_gap_eV": 0.24, "r2scan_rvv10_gap_without_spin_orbit_coupling_eV": 0.12, "spin_orbit_coupling_included": true, "bare_ionisation_energy_eV": 2.0, "bare_electron_affinity_eV": 1.76}, "fit": "3 cells of Ca₃SnO(110) on 3 of KErS₂(10-14), with [1-11] along [20-2-1], in 102.6 Å² and 189 atoms; the film is strained by +3.2% and +1.4% in the plane and −0.8% along its normal", "values": {"valence_offset_eV": 3.39, "conduction_offset_eV": 0.44, "work_of_separation_J_per_m2": 0.57, "shortest_distance_across_A": 2.7, "interface_dipole_eV": 0.05, "alignment": "a broken gap (type III), with the lower conduction edge in KErS₂ and the higher valence edge in Ca₃SnO"}, "standard_errors": {"valence_offset_eV": 0.2, "conduction_offset_eV": 0.2, "interface_dipole_eV": 0.2}, "definitions": {"valence_offset_eV": "The film's valence edge less the substrate's.", "conduction_offset_eV": "The film's conduction edge less the substrate's.", "work_of_separation_J_per_m2": "The energy to part the interface into two relaxed slabs, with the film still strained.", "shortest_distance_across_A": "The shortest distance between an atom of the substrate and one of the film.", "interface_dipole_eV": "How far joining raises the film's levels against the substrate's, from where a common vacuum level puts them.", "standard_errors": "Rough allowances for tied endings, a field in a slab, charge in r²SCAN's bands or a semimetal's gap on the k-mesh. They aren't statistical, and leave out the method's own error."}, "search": ["the learned potential PET-MAD, with D3's dispersion, relaxed 32 placings, and has a work of separation of 0.67 J/m² for this one", "KErS₂ ends, before relaxing and in one cell of its face, in KErS, S at 0.4 Å, KErS at 3.0 Å", "Ca₃SnO ends, before relaxing and in one cell of its face, in Ca, CaSnO at 1.7 Å (the cut goes through a plane of Ca₂, and leaves it partly filled, with Ca)", "the potential has no spin, and was given Y in place of Er"], "other_endings": [], "bonding": "shortest distance across 2.70 Å (Ca–S, the film's atom first); contacts within 1.17 times their covalent radii and 0.7 Å of both atoms' shortest: Ca–S 3.9 per nm² at 2.70–3.00 Å, Ca–K 1.9 per nm² at 3.31–3.96 Å, Ca–Er 1.0 per nm² at 3.38 Å, Sn–K 1.9 per nm² at 3.80–4.00 Å, Sn–Er 1.0 per nm² at 3.82 Å", "structure": {"cell_A": [[0.0, 8.597, 0.0], [-11.939, 0.0, 0.0], [0.0, 0.0, 57.6]], "symbols": "S K Er S S K Er S S K Er S S K Er S S K Er S S K Er S S K Er S S K Er S S K Er S S K Er S S K Er S S K Er S S K Er S S K Er S S K Er S S K Er S S K Er S S K Er S S K Er S S K Er S S K Er S Ca Ca Sn O Ca Ca Ca Sn O Ca Ca Ca Sn O Ca Ca Ca Sn O Ca Ca Ca Sn O Ca Ca Ca Sn O Ca Ca Ca Sn O Ca Ca Ca Sn O Ca Ca Ca Sn O Ca Ca Ca Sn O Ca Ca Ca Sn O Ca Ca Ca Sn O Ca Ca Ca Sn O Ca Ca Ca Sn O Ca Ca Ca Sn O Ca Ca Ca Sn O Ca Ca Ca Sn O Ca Ca Ca Sn O Ca Ca Ca Sn O Ca Ca Ca Sn O Ca Ca Ca Sn O Ca", "substrate_atoms": 84, "positions_from_the_learned_potential_A": [[-5.97, 8.5, 7.28], [-7.95, 6.03, 7.28], [-7.96, 1.64, 7.67], [-5.97, 3.56, 7.64], [-7.96, 1.76, 10.32], [-5.97, 7.91, 10.39], [-5.97, 3.68, 10.39], [-7.96, 5.53, 10.57], [-5.97, 3.67, 13.17], [-7.96, 1.23, 13.36], [-7.96, 5.53, 13.36], [-5.97, 7.38, 13.55], [-7.96, 5.51, 16.09], [-5.97, 3.07, 16.27], [-5.97, 7.37, 16.27], [-7.96, 0.63, 16.46], [-5.97, 7.36, 19.0], [-7.96, 4.91, 19.18], [-7.96, 0.61, 19.18], [-5.97, 2.47, 19.37], [-7.99, 0.6, 21.99], [-5.92, 6.82, 22.16], [-5.97, 2.42, 22.07], [-7.97, 4.38, 22.27], [-6.08, 2.46, 24.82], [-7.78, 8.55, 25.1], [-8.03, 4.5, 24.89], [-5.92, 5.95, 25.7], [-1.99, 8.5, 7.28], [-3.97, 6.03, 7.28], [-3.98, 1.64, 7.67], [-1.99, 3.56, 7.64], [-3.98, 1.76, 10.32], [-1.99, 7.91, 10.39], [-1.99, 3.68, 10.39], [-3.98, 5.53, 10.57], [-1.99, 3.67, 13.17], [-3.98, 1.23, 13.36], [-3.98, 5.53, 13.36], [-1.99, 7.38, 13.55], [-3.98, 5.51, 16.09], [-1.99, 3.07, 16.27], [-1.99, 7.37, 16.27], [-3.98, 0.63, 16.46], [-1.99, 7.36, 19.0], [-3.98, 4.91, 19.18], [-3.98, 0.61, 19.18], [-1.99, 2.47, 19.37], [-3.97, 0.61, 22.01], [-2.0, 6.78, 22.09], [-1.97, 2.48, 22.13], [-4.02, 4.35, 22.24], [-1.93, 2.55, 24.9], [-4.06, 0.11, 25.73], [-4.0, 4.23, 24.89], [-2.11, 6.24, 25.14], [-9.95, 8.5, 7.28], [-11.93, 6.03, 7.28], [-11.94, 1.64, 7.67], [-9.95, 3.56, 7.64], [-11.94, 1.76, 10.32], [-9.95, 7.91, 10.39], [-9.95, 3.68, 10.39], [-0.0, 5.53, 10.57], [-9.95, 3.67, 13.17], [-11.94, 1.23, 13.36], [-11.94, 5.53, 13.36], [-9.95, 7.38, 13.55], [-11.94, 5.51, 16.09], [-9.95, 3.07, 16.27], [-9.95, 7.37, 16.27], [-11.94, 0.63, 16.46], [-9.95, 7.36, 19.0], [-11.94, 4.91, 19.18], [-11.94, 0.61, 19.18], [-9.95, 2.47, 19.37], [-11.92, 0.62, 21.96], [-9.98, 6.79, 22.04], [-9.96, 2.47, 22.1], [-11.89, 4.35, 22.4], [-9.89, 2.57, 25.34], [-0.16, 0.16, 24.9], [-11.91, 4.49, 25.19], [-9.94, 6.39, 25.12], [-10.5, 8.13, 50.32], [-9.72, 2.7, 48.98], [-11.72, 5.61, 48.96], [-11.57, 1.04, 48.97], [-0.79, 2.75, 47.56], [-10.73, 8.46, 47.16], [-11.66, 5.49, 45.63], [-9.72, 2.7, 45.61], [-1.73, 4.1, 45.6], [-10.69, 8.39, 43.96], [-0.74, 2.66, 43.96], [-9.69, 2.66, 42.27], [-11.68, 5.53, 42.27], [-11.68, 1.23, 42.27], [-0.74, 2.66, 40.58], [-10.69, 8.39, 40.58], [-11.68, 5.53, 38.9], [-9.69, 2.66, 38.9], [-1.73, 4.1, 38.9], [-10.69, 8.39, 37.21], [-0.74, 2.66, 37.21], [-9.69, 2.66, 35.53], [-11.68, 5.53, 35.53], [-11.68, 1.23, 35.53], [-0.74, 2.66, 33.84], [-10.69, 8.39, 33.84], [-11.66, 5.52, 32.14], [-9.73, 2.69, 32.2], [-1.75, 4.1, 32.2], [-10.63, 8.51, 30.6], [-0.77, 2.76, 30.29], [-9.81, 2.64, 28.49], [-11.69, 5.45, 28.82], [-11.54, 0.95, 28.78], [-10.36, 7.88, 27.51], [-2.54, 5.26, 50.32], [-1.76, 8.44, 48.98], [-3.76, 2.74, 48.96], [-3.61, 6.77, 48.97], [-4.77, 8.48, 47.56], [-2.77, 5.59, 47.16], [-3.7, 2.63, 45.63], [-1.77, 8.43, 45.61], [-5.71, 1.23, 45.6], [-2.73, 5.53, 43.96], [-4.72, 8.39, 43.96], [-1.73, 8.39, 42.27], [-3.72, 2.66, 42.27], [-3.72, 6.96, 42.27], [-4.72, 8.39, 40.58], [-2.73, 5.53, 40.58], [-3.72, 2.66, 38.9], [-1.73, 8.39, 38.9], [-5.71, 1.23, 38.9], [-2.73, 5.53, 37.21], [-4.72, 8.39, 37.21], [-1.73, 8.39, 35.53], [-3.72, 2.66, 35.53], [-3.72, 6.96, 35.53], [-4.72, 8.39, 33.84], [-2.73, 5.53, 33.84], [-3.72, 2.63, 32.14], [-1.73, 8.43, 32.19], [-5.71, 1.25, 32.21], [-2.87, 5.6, 30.67], [-4.75, 8.51, 30.23], [-1.66, 8.45, 28.91], [-3.71, 2.74, 28.8], [-3.6, 6.92, 28.92], [-2.54, 5.41, 27.66], [-6.52, 2.4, 50.32], [-5.74, 5.57, 48.98], [-7.74, 8.47, 48.96], [-7.59, 3.91, 48.97], [-8.75, 5.62, 47.56], [-6.75, 2.73, 47.16], [-7.68, 8.36, 45.63], [-5.74, 5.56, 45.61], [-9.69, 6.97, 45.6], [-6.71, 2.66, 43.96], [-8.7, 5.53, 43.96], [-5.71, 5.53, 42.27], [-7.7, 8.39, 42.27], [-7.7, 4.1, 42.27], [-8.7, 5.53, 40.58], [-6.71, 2.66, 40.58], [-7.7, 8.39, 38.9], [-5.71, 5.53, 38.9], [-9.69, 6.96, 38.9], [-6.71, 2.66, 37.21], [-8.7, 5.53, 37.21], [-5.71, 5.53, 35.53], [-7.7, 8.39, 35.53], [-7.7, 4.1, 35.53], [-8.7, 5.53, 33.84], [-6.71, 2.66, 33.84], [-7.65, 8.34, 32.15], [-5.75, 5.54, 32.21], [-9.7, 6.96, 32.2], [-6.81, 2.75, 30.6], [-8.75, 5.52, 30.24], [-5.86, 5.7, 28.59], [-7.68, 8.47, 28.85], [-7.63, 3.97, 28.78], [-6.48, 2.46, 27.54]], "relaxed_positions_A": [[-5.97, 8.5, 7.28], [-7.95, 6.03, 7.28], [-7.96, 1.64, 7.67], [-5.97, 3.56, 7.64], [-7.96, 1.76, 10.32], [-5.97, 7.91, 10.39], [-5.97, 3.68, 10.39], [-7.96, 5.53, 10.57], [-5.97, 3.67, 13.17], [-7.96, 1.23, 13.36], [-7.96, 5.53, 13.36], [-5.97, 7.38, 13.55], [-7.96, 5.51, 16.09], [-5.97, 3.07, 16.27], [-5.97, 7.37, 16.27], [-7.96, 0.63, 16.46], [-5.97, 7.36, 19.0], [-7.96, 4.91, 19.18], [-7.96, 0.61, 19.18], [-5.97, 2.47, 19.37], [-7.99, 0.62, 21.93], [-5.93, 6.82, 22.21], [-5.98, 2.42, 22.05], [-7.97, 4.36, 22.23], [-6.08, 2.47, 24.77], [-7.82, 8.56, 25.05], [-8.03, 4.48, 24.82], [-5.95, 5.96, 25.54], [-1.99, 8.5, 7.28], [-3.97, 6.03, 7.28], [-3.98, 1.64, 7.67], [-1.99, 3.56, 7.64], [-3.98, 1.76, 10.32], [-1.99, 7.91, 10.39], [-1.99, 3.68, 10.39], [-3.98, 5.53, 10.57], [-1.99, 3.67, 13.17], [-3.98, 1.23, 13.36], [-3.98, 5.53, 13.36], [-1.99, 7.38, 13.55], [-3.98, 5.51, 16.09], [-1.99, 3.07, 16.27], [-1.99, 7.37, 16.27], [-3.98, 0.63, 16.46], [-1.99, 7.36, 19.0], [-3.98, 4.91, 19.18], [-3.98, 0.61, 19.18], [-1.99, 2.47, 19.37], [-3.98, 0.63, 21.95], [-2.01, 6.78, 22.08], [-1.98, 2.48, 22.11], [-4.03, 4.31, 22.22], [-1.95, 2.57, 24.82], [-4.05, 0.1, 25.77], [-4.03, 4.23, 24.84], [-2.12, 6.18, 25.08], [-9.95, 8.5, 7.28], [-11.93, 6.03, 7.28], [-11.94, 1.64, 7.67], [-9.95, 3.56, 7.64], [-11.94, 1.76, 10.32], [-9.95, 7.91, 10.39], [-9.95, 3.68, 10.39], [-0.0, 5.53, 10.57], [-9.95, 3.67, 13.17], [-11.94, 1.23, 13.36], [-11.94, 5.53, 13.36], [-9.95, 7.38, 13.55], [-11.94, 5.51, 16.09], [-9.95, 3.07, 16.27], [-9.95, 7.37, 16.27], [-11.94, 0.63, 16.46], [-9.95, 7.36, 19.0], [-11.94, 4.91, 19.18], [-11.94, 0.61, 19.18], [-9.95, 2.47, 19.37], [-11.94, 0.63, 21.92], [-9.98, 6.8, 22.03], [-9.97, 2.47, 22.12], [-11.92, 4.34, 22.33], [-9.92, 2.58, 25.04], [-0.18, 0.16, 24.93], [-11.92, 4.48, 25.09], [-9.94, 6.34, 25.05], [-10.49, 8.11, 50.29], [-9.72, 2.69, 48.95], [-11.72, 5.59, 48.93], [-11.56, 1.02, 48.95], [-0.78, 2.73, 47.53], [-10.73, 8.44, 47.14], [-11.65, 5.48, 45.61], [-9.72, 2.68, 45.58], [-1.73, 4.08, 45.57], [-10.68, 8.38, 43.93], [-0.73, 2.65, 43.93], [-9.69, 2.65, 42.25], [-11.68, 5.51, 42.25], [-11.68, 1.21, 42.25], [-0.73, 2.65, 40.56], [-10.68, 8.38, 40.56], [-11.68, 5.51, 38.87], [-9.69, 2.65, 38.87], [-1.73, 4.08, 38.87], [-10.68, 8.38, 37.19], [-0.73, 2.65, 37.19], [-9.69, 2.65, 35.5], [-11.68, 5.51, 35.5], [-11.68, 1.21, 35.5], [-0.73, 2.65, 33.82], [-10.68, 8.38, 33.82], [-11.65, 5.5, 32.12], [-9.72, 2.68, 32.12], [-1.74, 4.08, 32.16], [-10.63, 8.47, 30.6], [-0.77, 2.72, 30.3], [-9.78, 2.57, 28.55], [-11.67, 5.37, 28.79], [-11.48, 0.85, 28.72], [-10.31, 7.76, 27.51], [-2.53, 5.25, 50.29], [-1.76, 8.42, 48.95], [-3.76, 2.72, 48.93], [-3.6, 6.76, 48.95], [-4.76, 8.46, 47.53], [-2.77, 5.58, 47.14], [-3.69, 2.61, 45.61], [-1.76, 8.41, 45.58], [-5.71, 1.22, 45.57], [-2.72, 5.51, 43.93], [-4.71, 8.38, 43.93], [-1.73, 8.38, 42.25], [-3.72, 2.65, 42.25], [-3.72, 6.95, 42.25], [-4.71, 8.38, 40.56], [-2.72, 5.51, 40.56], [-3.72, 2.65, 38.87], [-1.73, 8.38, 38.87], [-5.71, 1.21, 38.87], [-2.72, 5.51, 37.19], [-4.71, 8.38, 37.19], [-1.73, 8.38, 35.5], [-3.72, 2.65, 35.5], [-3.72, 6.95, 35.5], [-4.71, 8.38, 33.82], [-2.72, 5.51, 33.82], [-3.72, 2.62, 32.14], [-1.72, 8.41, 32.14], [-5.7, 1.24, 32.17], [-2.86, 5.57, 30.64], [-4.72, 8.46, 30.22], [-1.63, 8.39, 28.89], [-3.7, 2.71, 28.77], [-3.56, 6.87, 28.87], [-2.49, 5.35, 27.63], [-6.51, 2.38, 50.29], [-5.74, 5.55, 48.95], [-7.74, 8.46, 48.93], [-7.58, 3.89, 48.95], [-8.74, 5.6, 47.53], [-6.75, 2.71, 47.14], [-7.67, 8.34, 45.61], [-5.74, 5.54, 45.58], [-9.69, 6.95, 45.57], [-6.7, 2.65, 43.93], [-8.69, 5.51, 43.93], [-5.71, 5.51, 42.25], [-7.7, 8.38, 42.25], [-7.7, 4.08, 42.25], [-8.69, 5.51, 40.56], [-6.7, 2.65, 40.56], [-7.7, 8.38, 38.87], [-5.71, 5.51, 38.87], [-9.69, 6.95, 38.87], [-6.7, 2.65, 37.19], [-8.69, 5.51, 37.19], [-5.71, 5.51, 35.5], [-7.7, 8.38, 35.5], [-7.7, 4.08, 35.5], [-8.69, 5.51, 33.82], [-6.7, 2.65, 33.82], [-7.64, 8.34, 32.13], [-5.75, 5.54, 32.14], [-9.69, 6.94, 32.16], [-6.77, 2.73, 30.58], [-8.71, 5.49, 30.23], [-5.83, 5.68, 28.52], [-7.67, 8.47, 28.85], [-7.58, 3.94, 28.74], [-6.46, 2.42, 27.51]], "largest_force_eV_per_A": 0.036}, "notes_on_the_results": {"warnings": ["Ca₃SnO's bare levels, and so the dipole, are those of its partly filled plane, and may be far from a real surface's. So may the line-up, where the crystals hardly bond.", "r²SCAN all but closes Ca₃SnO's gap, so its edges are less sure.", "In r²SCAN's narrower gaps the two crystals' bands overlap, so charge that passes between them may make the offsets too small."]}, "run_times": ["structure search with the learned potential PET-MAD and D3 (189 atoms): 260 s on 16 vCPUs (AMD EPYC).", "r²SCAN+rVV10 potentials and edges of a bulk crystal in our DFT code, 2 runs (4 to 5 atoms): 4 s each on 16 vCPUs (AMD EPYC).", "HSE06 band edges of a bulk crystal in our DFT code (4 atoms): 20 s on 16 vCPUs (AMD EPYC).", "HSE06 band edges of a bulk crystal in our DFT code (5 atoms): 8 s on 16 vCPUs (AMD EPYC).", "r²SCAN+rVV10 relaxation of a slab in our DFT code, 3 runs (84 to 189 atoms): 104 to 616 s each on 16 vCPUs (AMD EPYC).", "r²SCAN+rVV10 single point of a slab in our DFT code, 3 runs (84 to 189 atoms): 91 to 593 s each on 16 vCPUs (AMD EPYC, Intel Xeon)."]}